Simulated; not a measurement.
{"material": "P4₂/mnm V₈N(100) on R-3 Zn₂SiO₄(11-20)", "family": "metals on semiconductors and insulators", "design": {"substrate": "Zn2SiO4", "film": "V8N", "fit": 1}, "method": "One abrupt interface between two stoichiometric slabs in vacuum, at 0 K, with the film strained to the substrate. Indices are on the axes of each space group's standard setting. Each crystal was relaxed beforehand in r²SCAN+rVV10 in VASP. The learned potential PET-MAD ranked its faces and endings, and with D3 chose the arrangement, and but for magnetic metals and some other magnets set the film's thinning and inner displacements and each slab's far face, which DFT holds as they are. r²SCAN+rVV10 in our DFT code (PAW, 480 eV, dipole correction) relaxed up to 6 Å on each side of the interface, and the same atoms of each slab alone, for up to three pairs of endings. The values are those of the pair with the highest work of separation less the cost of its two cuts, which is the potential's less what the bare slabs gain in DFT. Band edges are those of the unstrained bulk crystals in HSE06, plus any spin–orbit shift from r²SCAN in VASP, lined up by the atoms' potentials in each slab's middle, and followed to the interface along any field there.", "check_against_measurements": {"summary": "The barriers were compared with published measurements on 249 pairs, whatever face was measured and with a pair's two barriers related by its measured gap, and were 0.45 eV off for electrons and 0.53 for holes (root mean square), with the largest misses on wide gaps. Their differences between two substrates under one metal beat predicting none, though for electrons only narrowly without the gaps of over 5 eV, but those between two metals on one substrate didn't: they were 0.44 eV off against 0.38, though 70% of those measured at 0.2 eV or more had the right sign. The works were compared with those of 62 pairs, mostly from liquid drops on ceramics or glass and then raised by 28% (the median by which the solid metals' calculated surface energies exceed their liquids' measured surface tensions), and were 0.76 J/m² too high on average, most of all on nitrides, SiC and diamond, and their differences were worse than predicting none (1.04 against 0.54 J/m²). The dipole is unchecked. Where two metals' barriers were calculated to differ by 0.65 eV or more, the measured difference was typically a third of that, so a ranking of metals is the calculation's, and may not hold in real contacts. The 25 electron barriers that were calculated at 0.6 eV or less, with 1.5 eV or more for holes, were 0.5 eV too low on average. About a fifth of the library was added after this comparison: most of its magnets, ordered alloys and semimetals, every crystal of over 24 atoms, and those with Pr, Nd or a noble gas. Eleven electron barriers with those metals, seven of them Cr's, were then 0.77 eV off, or 0.43 without Cr on BN, which was 2.2 eV too low. Three more were stopped unfinished.", "properties": {"electron barrier": {"bar": "missed, with an error in a change of substrate of 0.63 eV, against a bar of 0.40 and 1.31 for predicting no change", "least_change_taken_as_resolved": "0.65 eV"}, "hole barrier": {"bar": "missed, with an error in a change of substrate of 0.80 eV, against a bar of 0.40 and 1.71 for predicting no change", "least_change_taken_as_resolved": "0.8 eV"}}, "failed": {"a barrier's change between two metals on one substrate": "an error of 0.44 eV, against a bar of 0.40 and 0.38 for predicting no change", "work of separation": "an error in a change of 1.04 J/m², against a bar of 0.45 and 0.54 for predicting no change"}}, "known_limit": "Against measurements of liquid metals on crystals with a gap, this method's works of separation did worse than predicting no change. They are those of ideal, clean faces, and can be many times the measured ones, above all on diamond, SiC and nitrides.", "warnings": ["Only those faces of Zn₂SiO₄ that have small cells were tried, so it may have one of lower energy.", "Nothing tests how far the two crystals would react in time, or whether this interface could be grown. Other faces, endings or oxygen contents can give very different values."], "substrate": {"formula": "Zn2SiO4", "space_group": "R-3", "lattice_lengths_A": [13.916, 13.916, 9.281], "face": "(11-20)", "cells_in_the_ending": 1, "outer_planes_before_relaxing": "O, O₂ at 0.4 Å, Zn₂Si at 1.2 Å, Zn₂Si at 1.6 Å", "on_the_relaxed_bare_face": "each element's outermost atom lies at a depth of 0.0 Å for O, 0.8 Å for Zn and 0.9 Å for Si", "hse06_gap_eV": 4.85, "r2scan_rvv10_gap_without_spin_orbit_coupling_eV": 3.43, "spin_orbit_coupling_included": true, "bare_ionisation_energy_eV": 9.25, "bare_electron_affinity_eV": 4.4}, "film": {"formula": "V8N", "space_group": "P4_2/mnm", "lattice_lengths_A": [8.673, 8.673, 2.954], "face": "(100)", "cells_in_the_ending": 1, "outer_planes_before_relaxing": "V₂, V₂ at 0.4 Å, N at 1.4 Å, V₃ at 2.4 Å", "on_the_relaxed_bare_face": "each element's outermost atom lies at a depth of 0.0 Å for V and 1.3 Å for N", "note": "The lattice lengths are the unstrained crystal's, and the bare levels the strained film's.", "bare_work_function_eV": 4.94}, "fit": "3 cells of V₈N(100) on 1 of Zn₂SiO₄(11-20), with [001] along [1-10-1], in 74.6 Å² and 207 atoms; the film is strained by +1.6% and −4.5% in the plane and +1.7% along its normal", "values": {"electron_barrier_eV": 1.42, "hole_barrier_eV": 3.44, "work_of_separation_J_per_m2": 3.04, "shortest_distance_across_A": 1.93, "interface_dipole_eV": -0.88}, "standard_errors": {}, "definitions": {"electron_barrier_eV": "The substrate's conduction edge less the Fermi level.", "hole_barrier_eV": "The Fermi level less the substrate's valence edge.", "work_of_separation_J_per_m2": "The energy to part the interface into two relaxed slabs, with the film still strained.", "shortest_distance_across_A": "The shortest distance between an atom of the substrate and one of the film.", "interface_dipole_eV": "How far joining raises the film's levels against the substrate's, from where a common vacuum level puts them."}, "search": ["the learned potential PET-MAD, with D3's dispersion, relaxed 48 placings of 3 pairs of endings, and has a work of separation of 3.03 J/m² for this one", "Zn₂SiO₄ ends, before relaxing and in one cell of its face, in O, O₂ at 0.4 Å, Zn₂Si at 1.2 Å, Zn₂Si at 1.6 Å", "V₈N ends, before relaxing and in one cell of its face, in V₂, V₂ at 0.4 Å, N at 1.4 Å, V₃ at 2.4 Å"], "other_endings": ["in the same DFT with V₈N ending in V₂, V₂ at 2.0 Å, V₂ at 2.2 Å (the cut goes through a plane of V₄, and leaves it partly filled, with V₂), which ranks 0.68 J/m² behind: electron barrier 1.01 eV, hole barrier 3.84 eV, dipole −1.44 eV and work of separation 2.55 J/m², with a bare work function of 3.97 eV for V₈N and V–O nearest across (its joined cell's furthest atom, of O, moved 1.11 Å)", "in the same DFT with V₈N ending in V₂, N at 1.0 Å, V₃ at 2.0 Å, V at 2.4 Å (the cut goes through a plane of V₃, and leaves it partly filled, with V₂), which ranks 1.10 J/m² behind: electron barrier 0.77 eV, hole barrier 4.08 eV, dipole −1.09 eV and work of separation 2.15 J/m², with a bare work function of 4.08 eV for V₈N and V–O nearest across (its joined cell's furthest atom, of Zn, moved 0.58 Å)"], "bonding": "shortest distance across 1.93 Å (V–O, the film's atom first); contacts within 1.17 times their covalent radii and 0.7 Å of both atoms' shortest: V–O 13.4 per nm² at 1.93–2.51 Å, V–Zn 12.1 per nm² at 2.60–3.08 Å, V–Si 1.3 per nm² at 2.73 Å", "structure": {"cell_A": [[8.61, 0.0, 0.0], [3.335, 8.661, 0.0], [0.0, 0.0, 46.08]], "symbols": "O O O Zn Zn Si Zn Si Zn O O O O O O O O O Zn Zn Si Si Zn Zn O O O O O O O O O Zn Si Zn Si Zn Zn O O O O O O Zn Zn Si Zn Si Zn O O O O O O O O O Zn Zn Si Si Zn Zn O O O O O O O O O Zn Si Zn Si Zn Zn O O O O O O Zn Zn Si Zn Si Zn O O O O O O O O O Zn Zn Si Si Zn Zn O O O O O O O O O Zn Si Zn Si Zn Zn O O O V V V V N V V V V V V V V N V V V V V V V V N V V V V V V V V N V V V V V V V V N V V V V V V V V N V V V V V V V V N V V V V V V V V N V V V V V V V V N V V V V", "substrate_atoms": 126, "positions_from_the_learned_potential_A": [[4.06, 8.27, 6.68], [9.6, 6.92, 6.72], [8.68, 4.38, 6.59], [10.82, 8.16, 7.33], [8.24, 3.01, 7.69], [9.25, 5.58, 7.49], [3.7, 4.58, 8.13], [4.64, 7.5, 7.97], [2.53, 1.47, 8.54], [5.05, 5.88, 7.91], [6.01, 8.24, 8.55], [10.5, 4.94, 8.42], [4.01, 2.66, 8.42], [8.17, 5.96, 8.71], [3.31, 7.55, 8.93], [6.56, 3.19, 8.6], [5.83, 0.62, 8.55], [9.34, 2.07, 8.9], [6.49, 5.13, 9.04], [7.94, 7.85, 9.03], [5.45, 2.11, 9.07], [9.3, 2.24, 10.53], [10.29, 5.18, 10.34], [11.49, 8.02, 10.69], [5.24, 2.15, 10.69], [9.06, 3.77, 10.99], [8.2, 1.23, 11.17], [6.11, 5.15, 10.95], [9.96, 6.92, 11.07], [2.2, 1.71, 10.92], [7.56, 7.92, 11.01], [3.49, 4.74, 11.14], [4.5, 7.25, 11.42], [3.66, 2.84, 11.6], [4.74, 5.68, 11.67], [5.88, 8.57, 11.65], [8.73, 7.42, 12.01], [6.54, 1.64, 12.05], [7.59, 4.56, 12.08], [9.29, 8.66, 12.9], [8.29, 6.16, 12.96], [7.02, 3.11, 13.23], [4.93, 5.55, 13.29], [3.66, 2.5, 13.55], [2.65, 0.01, 13.61], [4.36, 4.1, 14.44], [5.41, 7.02, 14.46], [3.22, 1.24, 14.51], [6.17, 0.09, 14.84], [7.24, 3.01, 14.84], [8.39, 5.87, 14.91], [7.51, 1.45, 15.22], [8.51, 3.95, 15.29], [4.46, 0.77, 15.44], [9.87, 6.97, 15.5], [2.03, 1.71, 15.53], [5.86, 3.54, 15.53], [3.86, 7.43, 15.58], [2.96, 4.9, 15.58], [6.76, 6.51, 15.75], [0.49, 0.66, 16.05], [1.65, 3.53, 16.09], [2.69, 6.43, 16.09], [6.62, 6.56, 17.38], [4.32, 0.8, 17.38], [5.49, 3.67, 17.43], [2.55, 6.48, 17.72], [6.35, 8.09, 17.89], [5.45, 5.56, 17.9], [8.72, 0.79, 17.94], [3.95, 2.62, 17.95], [8.05, 6.03, 17.98], [1.51, 3.56, 18.03], [6.07, 0.38, 18.18], [7.07, 2.88, 18.25], [9.53, 7.13, 18.56], [7.34, 1.32, 18.63], [8.41, 4.24, 18.63], [2.76, 3.09, 18.97], [3.9, 5.97, 19.01], [1.62, 0.23, 19.04], [3.32, 4.33, 19.86], [2.31, 1.83, 19.92], [4.38, 7.44, 20.18], [7.57, 1.22, 20.25], [9.63, 6.83, 20.51], [8.63, 4.34, 20.57], [10.33, 8.43, 21.39], [8.05, 2.69, 21.42], [9.19, 5.57, 21.46], [3.54, 4.4, 21.78], [4.6, 7.35, 21.79], [2.45, 1.56, 21.86], [4.85, 5.79, 22.2], [5.87, 8.29, 22.18], [10.44, 5.08, 22.4], [3.93, 2.64, 22.51], [8.0, 6.08, 22.47], [3.21, 7.89, 22.46], [6.52, 3.06, 22.59], [5.62, 0.56, 22.62], [9.41, 2.13, 22.71], [6.49, 4.96, 22.84], [7.57, 7.9, 23.0], [5.33, 2.09, 23.15], [9.34, 2.22, 24.33], [10.4, 5.09, 24.34], [11.47, 8.1, 24.34], [5.21, 2.16, 24.79], [9.01, 3.79, 24.74], [8.12, 1.28, 24.92], [6.16, 5.07, 24.75], [9.9, 6.95, 24.74], [2.17, 1.75, 24.93], [7.44, 8.07, 24.97], [3.47, 4.91, 25.38], [4.61, 7.35, 24.82], [3.64, 2.62, 26.01], [4.83, 5.82, 25.27], [2.35, 0.03, 25.95], [8.68, 7.38, 25.69], [6.62, 1.88, 26.14], [7.52, 4.16, 25.91], [9.39, 8.18, 26.97], [8.08, 6.11, 26.62], [5.12, 5.98, 26.91], [9.19, 2.52, 39.49], [7.62, 0.69, 39.08], [3.63, 7.25, 39.0], [2.08, 5.1, 38.85], [3.5, 3.9, 38.19], [7.78, 2.98, 37.1], [0.45, 0.77, 37.04], [10.83, 7.32, 36.94], [3.56, 5.27, 36.73], [7.63, 0.99, 35.05], [9.17, 2.98, 34.82], [2.14, 5.08, 34.7], [3.72, 7.31, 34.71], [10.91, 8.29, 33.7], [0.41, 0.62, 32.69], [7.73, 2.86, 32.69], [3.57, 4.96, 32.56], [10.86, 6.94, 32.33], [9.18, 2.62, 30.68], [7.65, 0.61, 30.46], [3.66, 7.16, 30.31], [2.1, 4.94, 30.29], [3.52, 4.04, 29.2], [7.76, 2.89, 28.4], [0.48, 0.71, 28.24], [10.81, 7.23, 28.22], [3.44, 5.25, 27.73], [6.32, 2.52, 39.49], [4.75, 0.69, 39.08], [9.37, 7.25, 39.0], [7.82, 5.1, 38.85], [9.24, 3.9, 38.19], [4.91, 2.98, 37.1], [6.19, 0.77, 37.04], [7.96, 7.32, 36.94], [9.3, 5.27, 36.73], [4.76, 0.99, 35.05], [6.3, 2.98, 34.82], [7.88, 5.08, 34.7], [9.46, 7.31, 34.71], [8.04, 8.29, 33.7], [6.15, 0.63, 32.7], [4.86, 2.87, 32.68], [9.31, 4.95, 32.57], [7.99, 6.94, 32.34], [6.32, 2.66, 30.68], [4.76, 0.64, 30.49], [9.42, 7.16, 30.33], [7.85, 4.95, 30.33], [9.26, 3.93, 29.28], [4.94, 2.84, 28.47], [6.23, 0.77, 28.47], [7.99, 7.35, 28.33], [9.31, 5.2, 27.9], [3.45, 2.52, 39.49], [1.88, 0.69, 39.08], [6.5, 7.25, 39.0], [4.95, 5.1, 38.85], [6.37, 3.9, 38.19], [2.04, 2.98, 37.1], [3.32, 0.77, 37.04], [5.09, 7.32, 36.94], [6.43, 5.27, 36.73], [1.89, 0.99, 35.05], [3.43, 2.98, 34.82], [5.01, 5.08, 34.7], [6.59, 7.31, 34.71], [5.17, 8.29, 33.7], [3.28, 0.62, 32.7], [2.0, 2.86, 32.68], [6.44, 4.96, 32.57], [5.11, 6.95, 32.33], [3.45, 2.68, 30.66], [1.89, 0.63, 30.43], [6.53, 7.19, 30.35], [4.94, 4.96, 30.3], [6.37, 4.01, 29.25], [2.1, 2.85, 28.46], [3.33, 0.74, 28.37], [5.05, 7.39, 28.3], [6.58, 5.39, 28.01]], "relaxed_positions_A": [[4.06, 8.27, 6.68], [9.6, 6.92, 6.72], [8.68, 4.38, 6.59], [10.82, 8.16, 7.33], [8.24, 3.01, 7.69], [9.25, 5.58, 7.49], [3.7, 4.58, 8.13], [4.64, 7.5, 7.97], [2.53, 1.47, 8.54], [5.05, 5.88, 7.91], [6.01, 8.24, 8.55], [10.5, 4.94, 8.42], [4.01, 2.66, 8.42], [8.17, 5.96, 8.71], [3.31, 7.55, 8.93], [6.56, 3.19, 8.6], [5.83, 0.62, 8.55], [9.34, 2.07, 8.9], [6.49, 5.13, 9.04], [7.94, 7.85, 9.03], [5.45, 2.11, 9.07], [9.3, 2.24, 10.53], [10.29, 5.18, 10.34], [11.49, 8.02, 10.69], [5.24, 2.15, 10.69], [9.06, 3.77, 10.99], [8.2, 1.23, 11.17], [6.11, 5.15, 10.95], [9.96, 6.92, 11.07], [2.2, 1.71, 10.92], [7.56, 7.92, 11.01], [3.49, 4.74, 11.14], [4.5, 7.25, 11.42], [3.66, 2.84, 11.6], [4.74, 5.68, 11.67], [5.88, 8.57, 11.65], [8.73, 7.42, 12.01], [6.54, 1.64, 12.05], [7.59, 4.56, 12.08], [9.29, 8.66, 12.9], [8.29, 6.16, 12.96], [7.02, 3.11, 13.23], [4.93, 5.55, 13.29], [3.66, 2.5, 13.55], [2.65, 0.01, 13.61], [4.36, 4.1, 14.44], [5.41, 7.02, 14.46], [3.22, 1.24, 14.51], [6.17, 0.09, 14.84], [7.24, 3.01, 14.84], [8.39, 5.87, 14.91], [7.51, 1.45, 15.22], [8.51, 3.95, 15.29], [4.46, 0.77, 15.44], [9.87, 6.97, 15.5], [2.03, 1.71, 15.53], [5.86, 3.54, 15.53], [3.86, 7.43, 15.58], [2.96, 4.9, 15.58], [6.76, 6.51, 15.75], [0.49, 0.66, 16.05], [1.65, 3.53, 16.09], [2.69, 6.43, 16.09], [6.62, 6.56, 17.38], [4.32, 0.8, 17.38], [5.49, 3.67, 17.43], [2.55, 6.48, 17.72], [6.35, 8.09, 17.89], [5.45, 5.56, 17.9], [8.72, 0.79, 17.94], [3.95, 2.62, 17.95], [8.05, 6.03, 17.98], [1.51, 3.56, 18.03], [6.07, 0.38, 18.18], [7.07, 2.88, 18.25], [9.53, 7.13, 18.56], [7.34, 1.32, 18.63], [8.41, 4.24, 18.63], [2.76, 3.09, 18.97], [3.9, 5.97, 19.01], [1.62, 0.23, 19.04], [3.32, 4.33, 19.86], [2.31, 1.83, 19.92], [4.38, 7.44, 20.18], [7.57, 1.22, 20.25], [9.63, 6.83, 20.51], [8.63, 4.34, 20.57], [10.33, 8.43, 21.39], [8.05, 2.69, 21.42], [9.19, 5.57, 21.46], [3.55, 4.4, 21.79], [4.6, 7.34, 21.8], [2.45, 1.55, 21.87], [4.87, 5.78, 22.2], [5.88, 8.29, 22.17], [10.45, 5.08, 22.39], [3.92, 2.64, 22.49], [8.01, 6.08, 22.47], [3.21, 7.88, 22.46], [6.51, 3.07, 22.57], [5.61, 0.56, 22.6], [9.41, 2.12, 22.69], [6.51, 4.96, 22.89], [7.57, 7.9, 23.02], [5.33, 2.09, 23.14], [9.32, 2.22, 24.32], [10.41, 5.07, 24.32], [11.48, 8.09, 24.34], [5.21, 2.16, 24.77], [9.01, 3.78, 24.71], [8.09, 1.28, 24.88], [6.18, 5.07, 24.8], [9.91, 6.94, 24.75], [2.15, 1.73, 24.92], [7.45, 8.04, 24.98], [3.47, 4.85, 25.34], [4.6, 7.3, 24.82], [3.62, 2.59, 26.01], [4.82, 5.78, 25.29], [2.33, 0.01, 25.95], [8.69, 7.35, 25.7], [6.6, 1.9, 26.14], [7.58, 4.14, 25.97], [9.37, 8.17, 26.99], [8.1, 6.1, 26.66], [5.06, 5.93, 26.94], [9.18, 2.54, 39.55], [7.61, 0.71, 39.13], [3.61, 7.27, 39.05], [2.07, 5.12, 38.9], [3.48, 3.92, 38.24], [7.77, 3.0, 37.15], [0.44, 0.79, 37.09], [10.82, 7.34, 36.99], [3.54, 5.28, 36.78], [7.61, 1.01, 35.1], [9.15, 3.0, 34.87], [2.12, 5.09, 34.75], [3.7, 7.33, 34.76], [10.89, 8.31, 33.75], [0.4, 0.63, 32.74], [7.72, 2.88, 32.73], [3.57, 4.97, 32.59], [10.86, 6.96, 32.38], [9.17, 2.63, 30.72], [7.62, 0.63, 30.51], [3.66, 7.2, 30.36], [2.08, 4.99, 30.32], [3.49, 4.02, 29.26], [7.75, 2.88, 28.43], [0.48, 0.73, 28.3], [10.81, 7.32, 28.26], [3.43, 5.24, 27.82], [6.31, 2.54, 39.55], [4.74, 0.71, 39.13], [9.35, 7.27, 39.05], [7.81, 5.12, 38.9], [9.22, 3.92, 38.24], [4.9, 3.0, 37.15], [6.18, 0.79, 37.09], [7.95, 7.34, 36.99], [9.28, 5.28, 36.78], [4.74, 1.01, 35.1], [6.28, 3.0, 34.87], [7.86, 5.09, 34.75], [9.44, 7.33, 34.76], [8.02, 8.31, 33.75], [6.14, 0.65, 32.76], [4.84, 2.88, 32.73], [9.31, 4.96, 32.6], [7.99, 6.97, 32.39], [6.31, 2.67, 30.73], [4.75, 0.66, 30.53], [9.4, 7.2, 30.36], [7.83, 4.98, 30.33], [9.23, 3.94, 29.32], [4.91, 2.85, 28.47], [6.2, 0.8, 28.46], [7.95, 7.41, 28.34], [9.34, 5.24, 27.99], [3.44, 2.54, 39.55], [1.87, 0.71, 39.13], [6.48, 7.27, 39.05], [4.94, 5.12, 38.9], [6.35, 3.92, 38.24], [2.03, 3.0, 37.15], [3.31, 0.79, 37.09], [5.08, 7.34, 36.99], [6.41, 5.28, 36.78], [1.87, 1.01, 35.1], [3.41, 3.0, 34.87], [4.99, 5.09, 34.75], [6.57, 7.33, 34.76], [5.15, 8.31, 33.75], [3.28, 0.65, 32.75], [1.98, 2.87, 32.73], [6.43, 4.97, 32.61], [5.12, 6.97, 32.38], [3.43, 2.67, 30.71], [1.88, 0.64, 30.49], [6.51, 7.22, 30.37], [4.94, 4.99, 30.32], [6.34, 3.99, 29.28], [2.05, 2.85, 28.49], [3.31, 0.76, 28.37], [5.05, 7.4, 28.32], [6.53, 5.39, 28.05]], "largest_force_eV_per_A": 0.033}, "run_times": ["structure search with the learned potential PET-MAD and D3 (207 atoms): 805 s on 16 vCPUs (AMD EPYC).", "r²SCAN+rVV10 potentials and edges of a bulk crystal in our DFT code (42 atoms): 16 s on 16 vCPUs (Intel Xeon).", "HSE06 band edges of a bulk crystal in our DFT code (42 atoms): 19 s on 60 vCPUs (AMD EPYC).", "r²SCAN+rVV10 relaxation of a slab in our DFT code, 8 runs (81 to 207 atoms): 67 to 3,881 s each on 16 vCPUs (AMD EPYC, Intel Xeon).", "r²SCAN+rVV10 single point of a slab in our DFT code, 3 runs (207 atoms): 332 to 690 s each on 60 vCPUs (AMD EPYC, Intel Xeon).", "r²SCAN+rVV10 single point of a slab in our DFT code, 4 runs (81 to 126 atoms): 112 to 201 s each on 16 vCPUs (AMD EPYC, Intel Xeon)."]}